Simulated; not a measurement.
{"formula": "Nb3AsP6O24", "space_group": "R3", "property": "orbital make-up of the electronic states", "method": {"name": "r²SCAN, with Löwdin's projections of the states", "program": "our DFT code", "known_error": "In our tests on 61 crystals, our DFT code and VASP agreed within 0.05 eV on a centre and 1 point on a share nine times in ten, but another choice of orbitals often changes a share by 10 to 60% of itself, and typically moves a centre by 0.1 eV, or by 0.3 for an early metal's d and 0.7 for a metal's p."}, "notes": ["Our DFT code projects the states on free atoms' orbitals, made orthogonal by Löwdin's method, and our own script averages over energy, so counts and shares are approximate.", "A shell's centre is the mean energy of the middle 80% of its filled states, over all its element's atoms, and its marks are the means around their 10% and 90% points. Its count includes its share of the bonds, so a formally empty shell has one too.", "What a shell has below the lowest energy that is counted, as in the 2s bands of N, O and F, is left out, so its count can be short.", "Energies are from the valence-band top, and states are counted down to −12 eV, or −17 for As 4s. A shell may have gaps between its marks, so its centre is a mean and needn't be a level. Weight in a distant band can pull a mark far out, and the centre too.", "The shares of the highest filled and the lowest empty state are means over any states that are degenerate with them. Those within 0.3 eV can differ, since a flatter band nearby can outweigh that state.", "The rest of the states lies in shells that aren't named, such as most elements' outer s, or in no orbital, as between the atoms. Most metals' empty p shells aren't projected on, so their neighbours' counts and shares take in part of that weight.", "The remaining notes are on the crystal's structure and ground state.", "The gap in r²SCAN is typically 20 to 30% too narrow, by our tests."], "values": {"filled_shells": {"Nb 4d": {"electrons_per_atom": 2.5, "centre_eV": -5.71, "lower_mark_eV": -9.4, "upper_mark_eV": -2.9}, "As 4s": {"electrons_per_atom": 1.8, "centre_eV": -7.08, "lower_mark_eV": -11.5, "upper_mark_eV": 0.0}, "As 4p": {"electrons_per_atom": 1.4, "centre_eV": -6.19, "lower_mark_eV": -8.5, "upper_mark_eV": -2.7}, "P 3p": {"electrons_per_atom": 1.0, "centre_eV": -6.22, "lower_mark_eV": -8.1, "upper_mark_eV": -3.1}, "O 2p": {"electrons_per_atom": 5.0, "centre_eV": -4.01, "lower_mark_eV": -7.9, "upper_mark_eV": -1.6}}, "shares_within_0.3_eV_of_the_valence_band_top_percent": {"O 2p": 61, "As 4s": 25, "P 3p": 3, "Nb 4d": 2, "As 4p": 2, "the rest": 8}, "shares_within_0.3_eV_of_the_conduction_band_bottom_percent": {"Nb 4d": 69, "O 2p": 20, "P 3p": 5, "the rest": 6}, "shares_of_the_highest_filled_state_percent": {"O 2p": 63, "As 4s": 25, "P 3p": 2, "As 4p": 2, "Nb 4d": 1, "the rest": 8}, "shares_of_the_lowest_empty_state_percent": {"Nb 4d": 70, "O 2p": 16, "P 3p": 7, "the rest": 7}}, "structure": {"cell": {"a": 8.66, "c": 22.363}, "sites": [["Nb", "3a", 0, 0, 0], ["Nb", "3a", 0, 0, 0.2161], ["Nb", "3a", 0, 0, 0.4956], ["As", "3a", 0, 0, 0.7098], ["P", "9b", 0.0089, 0.7293, 0.1059], ["P", "9b", 0.0543, 0.3866, 0.2735], ["O", "9b", 0.0207, 0.1952, 0.5493], ["O", "9b", 0.02, 0.8307, 0.1639], ["O", "9b", 0.069, 0.8625, 0.053], ["O", "9b", 0.0799, 0.8396, 0.7645], ["O", "9b", 0.1456, 0.4718, 0.9299], ["O", "9b", 0.1565, 0.6788, 0.113], ["O", "9b", 0.1797, 0.4495, 0.6199], ["O", "9b", 0.1858, 0.4516, 0.3247]], "relaxed_in": "r²SCAN", "starting_structure": "a guess, made by putting other elements into another crystal's structure, and relaxing or resizing it with learned potentials"}, "ground_state": {"method": "r²SCAN", "program": "our DFT code", "energy_above_hull_meV_per_atom": 0, "magnetic_order": "none"}, "run_times": {"this_property": ["Our DFT code, r²SCAN single point with density of states (34 atoms, 4×4×4 k-mesh, 8×8×8 k-mesh for the density of states): 92 s on 16 vCPUs (AMD EPYC)."]}}